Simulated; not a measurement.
{"series": "Adsorption of AcOH on NHx-ended silicon nitride, beyond DFT", "what_changes": "its form and face", "about": "These values are gathered from the members' own records, and the series may have further members that aren't given here. A pair of members is compared in the methods that have both. The methods disagree on it if two put it in opposite orders, each by more than any stated margin, and it's otherwise too close to tell if one is within that margin. Signs are counted likewise. A percentage is null where the mean size is within the margin. Agreement between methods doesn't show that they're right.", "quantities": [{"quantity": "adsorption energy, in eV", "methods_and_checks": ["Plane-wave PAW DFT, with one adsorbate in a periodic slab's cell. A learned potential proposed the poses, r²SCAN+rVV10 relaxed the best, and the other functionals took its lowest structure, which they relaxed again on metals and left as it was elsewhere, so another form may be lower in them. Each value is for the lowest structure found in which the adsorbate stays whole, counted from the clean slab and the free adsorbate, and is negative for binding. A member that reacted in every start, or in effect in its lowest structure, is missing. Reactions weren't searched for and no barrier was calculated, so a member with no remark on a lower product may be only metastable too. Members can also differ in their cell, as each one's coverage shows, and unlike surfaces in their slab's thickness and in how fully they're ended. The methods beyond DFT are single points on r²SCAN+rVV10's structures. The RPA takes the whole slab and PBEsol's orbitals, and rSE adds renormalised single excitations. A CCSD(T)-corrected value is RPA+rSE's on the slab, or failing that r²SCAN+rVV10's, plus CCSD(T)'s difference from it on a capped cluster."], "members": [{"member": "β-Si₃N₄(0001) with 6.0 NH₂ and 6.0 NH per nm²", "note": "0.7 per nm²; hydrogen-bonded; in r²SCAN+rVV10 its class is unchecked against measurements; in CCSD(T) its class is unchecked against measurements", "CCSD(T)-corrected": -0.63, "RPA+rSE": -0.67, "RPA": -0.56, "r²SCAN+rVV10": -0.76, "rev-vdW-DF2": -0.69, "RPBE-D3": -0.72, "HSE06-D3": -0.74, "ωB97M-V": -0.67}, {"member": "amorphous Si₃N₄ with 4.3 NH₂ and 4.3 NH per nm²", "note": "0.9 per nm²; hydrogen-bonded; counted from a metastable form of the clean slab; in r²SCAN+rVV10 its class is unchecked against measurements; in CCSD(T) its class is unchecked against measurements", "CCSD(T)-corrected": -0.84, "RPA+rSE": -0.94, "RPA": -0.75, "r²SCAN+rVV10": -1.02, "rev-vdW-DF2": -0.94, "RPBE-D3": -0.94, "HSE06-D3": -1.05, "ωB97M-V": -0.95}], "agreement": {"margin": 0.05, "all methods": {"on_each_member's_sign": {"agree": 2, "disagree": 0}, "on_each_pair's_order": {"agree": 1, "disagree": 0}}, "RPA+rSE against CCSD(T)-corrected": {"on_each_member's_sign": {"agree": 2, "disagree": 0}, "on_each_pair's_order": {"agree": 1, "disagree": 0}, "mean_difference": -0.07, "mean_absolute_difference_as_percent_of_the_mean_size": 9.5, "mean_absolute_difference_in_changes_between_members_as_percent_of_their_mean_size": 28.6}, "RPA against CCSD(T)-corrected": {"on_each_member's_sign": {"agree": 2, "disagree": 0}, "on_each_pair's_order": {"agree": 1, "disagree": 0}, "mean_difference": 0.08, "mean_absolute_difference_as_percent_of_the_mean_size": 10.9, "mean_absolute_difference_in_changes_between_members_as_percent_of_their_mean_size": 9.5}, "r²SCAN+rVV10 against CCSD(T)-corrected": {"on_each_member's_sign": {"agree": 2, "disagree": 0}, "on_each_pair's_order": {"agree": 1, "disagree": 0}, "mean_difference": -0.155, "mean_absolute_difference_as_percent_of_the_mean_size": 21.1, "mean_absolute_difference_in_changes_between_members_as_percent_of_their_mean_size": 23.8}, "rev-vdW-DF2 against CCSD(T)-corrected": {"on_each_member's_sign": {"agree": 2, "disagree": 0}, "on_each_pair's_order": {"agree": 1, "disagree": 0}, "mean_difference": -0.08, "mean_absolute_difference_as_percent_of_the_mean_size": 10.9, "mean_absolute_difference_in_changes_between_members_as_percent_of_their_mean_size": 19.0}, "RPBE-D3 against CCSD(T)-corrected": {"on_each_member's_sign": {"agree": 2, "disagree": 0}, "on_each_pair's_order": {"agree": 1, "disagree": 0}, "mean_difference": -0.095, "mean_absolute_difference_as_percent_of_the_mean_size": 12.9, "mean_absolute_difference_in_changes_between_members_as_percent_of_their_mean_size": 4.8}, "HSE06-D3 against CCSD(T)-corrected": {"on_each_member's_sign": {"agree": 2, "disagree": 0}, "on_each_pair's_order": {"agree": 1, "disagree": 0}, "mean_difference": -0.16, "mean_absolute_difference_as_percent_of_the_mean_size": 21.8, "mean_absolute_difference_in_changes_between_members_as_percent_of_their_mean_size": 47.6}, "ωB97M-V against CCSD(T)-corrected": {"on_each_member's_sign": {"agree": 2, "disagree": 0}, "on_each_pair's_order": {"agree": 1, "disagree": 0}, "mean_difference": -0.075, "mean_absolute_difference_as_percent_of_the_mean_size": 10.2, "mean_absolute_difference_in_changes_between_members_as_percent_of_their_mean_size": 33.3}}}]}